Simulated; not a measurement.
{"series": "Wet etching by HF with HCl, with 3 further water molecules: Si–OH, with OH or OSiH₃ on the centre", "what_changes": "the number of OSiH₃ groups on the centre", "about": "These values are gathered from the members' own records, and the series may have further members that aren't given here. A pair of members is compared in the methods that have both. The methods disagree on it if two put it in opposite orders, each by more than any stated margin, and it's otherwise too close to tell if one is within that margin. Signs are counted likewise. A percentage is null where the mean size is within the margin. Agreement between methods doesn't show that they're right.", "quantities": [{"quantity": "the free-energy barrier at 25 °C, in kJ/mol, as the largest rise from the separate reactants, their complex or an intermediate", "methods_and_checks": ["Each cluster is a free molecule, whose name gives the bond that breaks after a dash, or as atoms 1 and 2 of its SMILES, and one step's rate isn't a film's etch rate. The functionals' values are def2-TZVPD single points by PySCF 2.15.1, in SMD water unless another continuum is named, on B3LYP-D4's structures, which a learned potential proposed, and with B3LYP-D4's vibrations. Any CCSD(T) is Psi4 1.11's DLPNO, with MP2's correction to the basis limit and ωB97M-V's solvation. The separate reactants are the cluster alone, and the etchant with its waters, each at 1 mol/L but for water, which is pure. Every method's barrier is along the path whose top is the lowest found by ωB97M-V, though it may start from a minimum beside that path, and every method's highest free energy is on that same path, which needn't be the lowest by the other methods. These calculations missed their check against measurements. ωB97M-V's barriers are 13 kJ/mol (17%) off on average for molecules in water, and order 49 of 53 clearly different pairs rightly, but its differences are about as far off as the measured ones are large. Against films' etch rates it's 27 kJ/mol (30%) off for Si, Ge and their compounds, and 44 (54%) too low for metals' oxides. It orders only 24 of 35 clear pairs of films rightly, and wrongly makes nitride faster than silica in dilute HF, and Ge slower than Si in H₂O₂.", "The etchant's parts start together, and the cost of bringing them together from a dilute bath is left out."], "members": [{"member": "Si(OH)₃–OH", "note": "Associative. Its zero leaves out the coming together of Cl⁻, H₃O⁺ and HF from a dilute bath, whose free energy is +45 kJ/mol by ωB97M-V at 1 mol/L, from three waters round each.", "ωB97M-V": 55.8, "PBE0-D3(BJ)": 59.4, "r²SCAN-D4": 52.6, "LC-ωPBE-D3(BJ)": 61.0, "CCSD(T)": 59.9, "ωB97M-V in C-PCM": 60.8}, {"member": "Si(OSiH₃)(OH)₂–OH", "note": "Associative. Its zero leaves out the coming together of Cl⁻, H₃O⁺ and HF from a dilute bath, whose free energy is +45 kJ/mol by ωB97M-V at 1 mol/L, from three waters round each.", "ωB97M-V": 56.1, "PBE0-D3(BJ)": 60.6, "r²SCAN-D4": 52.4, "LC-ωPBE-D3(BJ)": 60.3, "CCSD(T)": 64.8, "ωB97M-V in C-PCM": 63.2}, {"member": "Si(OSiH₃)₂(OH)–OH", "note": "Associative. Its zero leaves out the coming together of Cl⁻, H₃O⁺ and HF from a dilute bath, whose free energy is +45 kJ/mol by ωB97M-V at 1 mol/L, from three waters round each.", "ωB97M-V": 57.4, "PBE0-D3(BJ)": 63.9, "r²SCAN-D4": 56.1, "LC-ωPBE-D3(BJ)": 63.1, "ωB97M-V in C-PCM": 61.1}, {"member": "Si(OSiH₃)₃–OH", "note": "Associative. Its zero leaves out the coming together of Cl⁻, H₃O⁺ and HF from a dilute bath, whose free energy is +45 kJ/mol by ωB97M-V at 1 mol/L, from three waters round each.", "ωB97M-V": 63.4, "PBE0-D3(BJ)": 70.0, "r²SCAN-D4": 61.8, "LC-ωPBE-D3(BJ)": 69.2, "ωB97M-V in C-PCM": 71.2}], "agreement": {"margin": 4.0, "all methods": {"on_each_member's_sign": {"agree": 4, "disagree": 0}, "on_each_pair's_order": {"agree": 3, "disagree": 0, "too_close_to_tell": 3}}, "PBE0-D3(BJ) against ωB97M-V": {"on_each_member's_sign": {"agree": 4, "disagree": 0}, "on_each_pair's_order": {"agree": 3, "disagree": 0, "too_close_to_tell": 3}, "mean_difference": 5.3, "mean_absolute_difference_as_percent_of_the_mean_size": 9.1, "mean_absolute_difference_in_changes_between_members_as_percent_of_their_mean_size": 45.6}, "r²SCAN-D4 against ωB97M-V": {"on_each_member's_sign": {"agree": 4, "disagree": 0}, "on_each_pair's_order": {"agree": 3, "disagree": 0, "too_close_to_tell": 3}, "mean_difference": -2.45, "mean_absolute_difference_as_percent_of_the_mean_size": 4.2, "mean_absolute_difference_in_changes_between_members_as_percent_of_their_mean_size": 36.5}, "LC-ωPBE-D3(BJ) against ωB97M-V": {"on_each_member's_sign": {"agree": 4, "disagree": 0}, "on_each_pair's_order": {"agree": 3, "disagree": 0, "too_close_to_tell": 3}, "mean_difference": 5.23, "mean_absolute_difference_as_percent_of_the_mean_size": 9.0, "mean_absolute_difference_in_changes_between_members_as_percent_of_their_mean_size": 22.0}, "ωB97M-V in C-PCM against ωB97M-V": {"on_each_member's_sign": {"agree": 4, "disagree": 0}, "on_each_pair's_order": {"agree": 3, "disagree": 0, "too_close_to_tell": 3}, "mean_difference": 5.9, "mean_absolute_difference_as_percent_of_the_mean_size": 10.1, "mean_absolute_difference_in_changes_between_members_as_percent_of_their_mean_size": 59.8}, "CCSD(T) against ωB97M-V": {"on_each_member's_sign": {"agree": 2, "disagree": 0}, "on_each_pair's_order": {"agree": 0, "disagree": 0, "too_close_to_tell": 1}, "mean_difference": 6.4, "mean_absolute_difference_as_percent_of_the_mean_size": 11.4, "mean_absolute_difference_in_changes_between_members_as_percent_of_their_mean_size": null}}}, {"quantity": "the path's highest free energy above the separate reactants at 25 °C, in kJ/mol", "methods_and_checks": ["Each cluster is a free molecule, whose name gives the bond that breaks after a dash, or as atoms 1 and 2 of its SMILES, and one step's rate isn't a film's etch rate. The functionals' values are def2-TZVPD single points by PySCF 2.15.1, in SMD water unless another continuum is named, on B3LYP-D4's structures, which a learned potential proposed, and with B3LYP-D4's vibrations. Any CCSD(T) is Psi4 1.11's DLPNO, with MP2's correction to the basis limit and ωB97M-V's solvation. The separate reactants are the cluster alone, and the etchant with its waters, each at 1 mol/L but for water, which is pure. Every method's barrier is along the path whose top is the lowest found by ωB97M-V, though it may start from a minimum beside that path, and every method's highest free energy is on that same path, which needn't be the lowest by the other methods. These calculations missed their check against measurements. ωB97M-V's barriers are 13 kJ/mol (17%) off on average for molecules in water, and order 49 of 53 clearly different pairs rightly, but its differences are about as far off as the measured ones are large. Against films' etch rates it's 27 kJ/mol (30%) off for Si, Ge and their compounds, and 44 (54%) too low for metals' oxides. It orders only 24 of 35 clear pairs of films rightly, and wrongly makes nitride faster than silica in dilute HF, and Ge slower than Si in H₂O₂.", "The etchant's parts start together, and the cost of bringing them together from a dilute bath is left out."], "members": [{"member": "Si(OH)₃–OH", "ωB97M-V": 55.8, "PBE0-D3(BJ)": 59.4, "r²SCAN-D4": 52.6, "LC-ωPBE-D3(BJ)": 61.0, "CCSD(T)": 59.9, "ωB97M-V in C-PCM": 60.8}, {"member": "Si(OSiH₃)(OH)₂–OH", "ωB97M-V": 56.1, "PBE0-D3(BJ)": 60.6, "r²SCAN-D4": 52.4, "LC-ωPBE-D3(BJ)": 60.3, "CCSD(T)": 64.8, "ωB97M-V in C-PCM": 63.2}, {"member": "Si(OSiH₃)₂(OH)–OH", "ωB97M-V": 57.4, "PBE0-D3(BJ)": 63.9, "r²SCAN-D4": 56.1, "LC-ωPBE-D3(BJ)": 63.1, "ωB97M-V in C-PCM": 61.1}, {"member": "Si(OSiH₃)₃–OH", "ωB97M-V": 63.4, "PBE0-D3(BJ)": 70.0, "r²SCAN-D4": 61.8, "LC-ωPBE-D3(BJ)": 69.2, "ωB97M-V in C-PCM": 71.2}], "agreement": {"margin": 4.0, "all methods": {"on_each_member's_sign": {"agree": 4, "disagree": 0}, "on_each_pair's_order": {"agree": 3, "disagree": 0, "too_close_to_tell": 3}}, "PBE0-D3(BJ) against ωB97M-V": {"on_each_member's_sign": {"agree": 4, "disagree": 0}, "on_each_pair's_order": {"agree": 3, "disagree": 0, "too_close_to_tell": 3}, "mean_difference": 5.3, "mean_absolute_difference_as_percent_of_the_mean_size": 9.1, "mean_absolute_difference_in_changes_between_members_as_percent_of_their_mean_size": 45.6}, "r²SCAN-D4 against ωB97M-V": {"on_each_member's_sign": {"agree": 4, "disagree": 0}, "on_each_pair's_order": {"agree": 3, "disagree": 0, "too_close_to_tell": 3}, "mean_difference": -2.45, "mean_absolute_difference_as_percent_of_the_mean_size": 4.2, "mean_absolute_difference_in_changes_between_members_as_percent_of_their_mean_size": 36.5}, "LC-ωPBE-D3(BJ) against ωB97M-V": {"on_each_member's_sign": {"agree": 4, "disagree": 0}, "on_each_pair's_order": {"agree": 3, "disagree": 0, "too_close_to_tell": 3}, "mean_difference": 5.23, "mean_absolute_difference_as_percent_of_the_mean_size": 9.0, "mean_absolute_difference_in_changes_between_members_as_percent_of_their_mean_size": 22.0}, "ωB97M-V in C-PCM against ωB97M-V": {"on_each_member's_sign": {"agree": 4, "disagree": 0}, "on_each_pair's_order": {"agree": 3, "disagree": 0, "too_close_to_tell": 3}, "mean_difference": 5.9, "mean_absolute_difference_as_percent_of_the_mean_size": 10.1, "mean_absolute_difference_in_changes_between_members_as_percent_of_their_mean_size": 59.8}, "CCSD(T) against ωB97M-V": {"on_each_member's_sign": {"agree": 2, "disagree": 0}, "on_each_pair's_order": {"agree": 0, "disagree": 0, "too_close_to_tell": 1}, "mean_difference": 6.4, "mean_absolute_difference_as_percent_of_the_mean_size": 11.4, "mean_absolute_difference_in_changes_between_members_as_percent_of_their_mean_size": null}}}]}